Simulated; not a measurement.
{"series": "Selective deposition: Hf(NMe₂)₄ [tetrakis(dimethylamido)hafnium] on a layer of each inhibitor on bare Cu(110)", "what_changes": "the inhibitor", "about": "These values are gathered from the members' own records, and the series may have further members that aren't given here. A pair of members is compared in the methods that have both. The methods disagree on it if two put it in opposite orders, each by more than any stated margin, and it's otherwise too close to tell if one is within that margin. Signs are counted likewise. A percentage is null where the mean size is within the margin. Agreement between methods doesn't show that they're right.", "quantities": [{"quantity": "the whole precursor's adsorption energy on the full layer, in eV", "methods_and_checks": ["Plane-wave PAW DFT on slabs in the DFT code. Learned potentials proposed the structures, r²SCAN+rVV10 converged them, and any other method is a single point on those. Energies have no zero-point terms. Each member has the fastest of its searched reactions, by transition-state theory at 250 °C and 10 Pa, so the sort can change along the series. A product can fall back until its by-product leaves, or until a further step uses it up, which is assumed to take a second. An H atom that splits off an arriving molecule on a metal is assumed not to return. The layer is one packing in a small periodic cell, on an ideal slab, and a missing molecule repeats in every cell. A real layer has a range of gaps, and boundaries and dirt, and can spread aside to make room. A co-reactant can also change it, as by hydrolysing a silane's remaining ligands. So these numbers don't say whether a real film grows. No barrier in a layer has been checked against a measurement. Forty cases on layers were searched again, from another seed and with twice the effort. In r²SCAN+rVV10, 76 bound states moved by 0.06 eV on average (5% of the binding), and three were lower by 0.2 to 0.9 eV. 126 reactions' tops moved by 0.15 eV (13% of their mean distance from the gas's level): 12 were lower by 0.2 to 1.3 eV, and 14 higher by 0.2 to 1.0. So the fastest rate at 250 °C moved over a hundredfold on 17 of 75 faces. Both searches share their potentials and their rules for sites, and can miss the same path. These are calculated steps on ideal slabs, and no forecast of whether or where a film grows, even where the methods agree. A rule that we built on such steps called 22 of 50 published cases of selective deposition rightly (44%), where always saying “no selectivity” gets 25."], "members": [{"member": "aniline", "r²SCAN+rVV10": -0.79, "rev-vdW-DF2": -0.66, "optB88-vdW": -1.02}]}, {"quantity": "the energy of the fastest reaction's top on the full layer, from the reactants, in eV", "methods_and_checks": ["Plane-wave PAW DFT on slabs in the DFT code. Learned potentials proposed the structures, r²SCAN+rVV10 converged them, and any other method is a single point on those. Energies have no zero-point terms. Each member has the fastest of its searched reactions, by transition-state theory at 250 °C and 10 Pa, so the sort can change along the series. A product can fall back until its by-product leaves, or until a further step uses it up, which is assumed to take a second. An H atom that splits off an arriving molecule on a metal is assumed not to return. The layer is one packing in a small periodic cell, on an ideal slab, and a missing molecule repeats in every cell. A real layer has a range of gaps, and boundaries and dirt, and can spread aside to make room. A co-reactant can also change it, as by hydrolysing a silane's remaining ligands. So these numbers don't say whether a real film grows. No barrier in a layer has been checked against a measurement. Forty cases on layers were searched again, from another seed and with twice the effort. In r²SCAN+rVV10, 76 bound states moved by 0.06 eV on average (5% of the binding), and three were lower by 0.2 to 0.9 eV. 126 reactions' tops moved by 0.15 eV (13% of their mean distance from the gas's level): 12 were lower by 0.2 to 1.3 eV, and 14 higher by 0.2 to 1.0. So the fastest rate at 250 °C moved over a hundredfold on 17 of 75 faces. Both searches share their potentials and their rules for sites, and can miss the same path. These are calculated steps on ideal slabs, and no forecast of whether or where a film grows, even where the methods agree. A rule that we built on such steps called 22 of 50 published cases of selective deposition rightly (44%), where always saying “no selectivity” gets 25."], "members": [{"member": "aniline", "note": "Hf(NMe₂)₄ → C₈H₂₃HfN₄* + H*, by C–H scission.", "r²SCAN+rVV10": 0.39, "rev-vdW-DF2": 0.65, "optB88-vdW": 0.25}]}, {"quantity": "the whole precursor's adsorption energy on the layer with one molecule missing, in eV", "methods_and_checks": ["Plane-wave PAW DFT on slabs in the DFT code. Learned potentials proposed the structures, r²SCAN+rVV10 converged them, and any other method is a single point on those. Energies have no zero-point terms. Each member has the fastest of its searched reactions, by transition-state theory at 250 °C and 10 Pa, so the sort can change along the series. A product can fall back until its by-product leaves, or until a further step uses it up, which is assumed to take a second. An H atom that splits off an arriving molecule on a metal is assumed not to return. The layer is one packing in a small periodic cell, on an ideal slab, and a missing molecule repeats in every cell. A real layer has a range of gaps, and boundaries and dirt, and can spread aside to make room. A co-reactant can also change it, as by hydrolysing a silane's remaining ligands. So these numbers don't say whether a real film grows. No barrier in a layer has been checked against a measurement. Forty cases on layers were searched again, from another seed and with twice the effort. In r²SCAN+rVV10, 76 bound states moved by 0.06 eV on average (5% of the binding), and three were lower by 0.2 to 0.9 eV. 126 reactions' tops moved by 0.15 eV (13% of their mean distance from the gas's level): 12 were lower by 0.2 to 1.3 eV, and 14 higher by 0.2 to 1.0. So the fastest rate at 250 °C moved over a hundredfold on 17 of 75 faces. Both searches share their potentials and their rules for sites, and can miss the same path. These are calculated steps on ideal slabs, and no forecast of whether or where a film grows, even where the methods agree. A rule that we built on such steps called 22 of 50 published cases of selective deposition rightly (44%), where always saying “no selectivity” gets 25."], "members": [{"member": "aniline", "r²SCAN+rVV10": -1.68, "rev-vdW-DF2": -1.12, "optB88-vdW": -1.57}]}, {"quantity": "the energy of the fastest reaction's top on the layer with one molecule missing, from the reactants, in eV", "methods_and_checks": ["Plane-wave PAW DFT on slabs in the DFT code. Learned potentials proposed the structures, r²SCAN+rVV10 converged them, and any other method is a single point on those. Energies have no zero-point terms. Each member has the fastest of its searched reactions, by transition-state theory at 250 °C and 10 Pa, so the sort can change along the series. A product can fall back until its by-product leaves, or until a further step uses it up, which is assumed to take a second. An H atom that splits off an arriving molecule on a metal is assumed not to return. The layer is one packing in a small periodic cell, on an ideal slab, and a missing molecule repeats in every cell. A real layer has a range of gaps, and boundaries and dirt, and can spread aside to make room. A co-reactant can also change it, as by hydrolysing a silane's remaining ligands. So these numbers don't say whether a real film grows. No barrier in a layer has been checked against a measurement. Forty cases on layers were searched again, from another seed and with twice the effort. In r²SCAN+rVV10, 76 bound states moved by 0.06 eV on average (5% of the binding), and three were lower by 0.2 to 0.9 eV. 126 reactions' tops moved by 0.15 eV (13% of their mean distance from the gas's level): 12 were lower by 0.2 to 1.3 eV, and 14 higher by 0.2 to 1.0. So the fastest rate at 250 °C moved over a hundredfold on 17 of 75 faces. Both searches share their potentials and their rules for sites, and can miss the same path. These are calculated steps on ideal slabs, and no forecast of whether or where a film grows, even where the methods agree. A rule that we built on such steps called 22 of 50 published cases of selective deposition rightly (44%), where always saying “no selectivity” gets 25."], "members": [{"member": "aniline", "note": "Hf(NMe₂)₄ → C₈H₂₃HfN₄* + H*, by C–H scission.", "r²SCAN+rVV10": -0.91, "rev-vdW-DF2": -0.53, "optB88-vdW": -0.95}]}]}